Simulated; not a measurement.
{"title": "Diffusion of Na through HfC, as an interstitial", "series": ["Guests in HfC, between the sites", "Na in conducting carbides, between the sites"], "method": "Plane-wave PAW DFT in our DFT code, in a neutral periodic cell of the ideal crystal, of fixed size, at 0 K, with no zero-point energy or spin–orbit coupling. The learned potential PET-OMat-S 1.0 proposed starting structures, and gives none of the values. r²SCAN relaxed them with quicker settings: a 2×2×2 k-mesh, a smearing of 0.2 eV, coarser grids, larger cores for a host's late metals, and plane waves that fade out around 390 eV. r²SCAN's energies are single points at those structures, on a 5×5×5 mesh (interpolated from a coarser one) with that cutoff at 390 eV and a search for lower electronic and magnetic states, and are extrapolated from a smearing of 0.1 eV to none. PBEsol, RPBE and optB86b-vdW gave single points on the coarse mesh, with spin only where r²SCAN has moments and with those structures stretched to each one's own lattice, and take r²SCAN's correction for the mesh.", "search": "The potential found 9 forms and tried 61 paths between them. r²SCAN then made 11 relaxations, screened the saddles that could matter by single points, and made 1 climbing-image elastic band, from bent starts. No saddle's vibrations were calculated. The search lets the guest push out a host atom that stays near, but adds no other defect to the ideal crystal. This is diffusion through the perfect lattice, while in a real film grain boundaries are often much faster.", "definitions": "The migration barrier is the highest saddle of the lowest path found on which the guest can travel without end, over the defect's lowest form. The highest saddle over the guest's own element is the solution energy plus the barrier. The guest comes from body-centred cubic Na. The host's formation energy takes its carbon from diamond. A relaxation volume is by how much the defect would swell a free crystal, and directions are on the conventional cell's three axes.", "known_errors": "Interstitials' barriers in compounds haven't been checked against measurements. In tests, a final mesh 1.6 times as dense moved 9 barriers by 0.01 eV on average (0.4% of their size, and 0.03 eV at most), and 21 vacancies' formation energies by 0.03 eV on average (1.4% of their size, and 0.13 eV at most). Cells of twice the size moved 14 barriers by 0.09 eV on average (3.0% of their size, and 0.39 eV at most), and 12 vacancies' formation energies by 0.07 eV on average (2.3% of their size, and 0.29 eV at most). VASP in our DFT code's place moved 7 barriers by 0.01 eV on average (0.3% of their size, and 0.02 eV at most), and 4 vacancies' formation energies by 0.01 eV on average (0.3% of their size, and 0.02 eV at most). The search can miss a lower path or form. Of 53 routes that a test searched again, twice as hard and with other potentials, 4 ended with a saddle or a resting form over 0.1 eV lower, and 2 with one that much higher, by up to 23% of the barrier. ", "host": {"name": "HfC", "structure": "rock salt", "space_group": "Fm-3m (225)", "r²SCAN lattice constants, Å": [4.641, 4.641, 4.641], "r²SCAN bulk modulus, GPa": 245, "supercell": "128 sites, at least 13.13 Å from their images", "formation energy, eV per atom": {"r²SCAN": -1.14, "PBEsol": -1.0, "RPBE": -0.97, "optB86b-vdW": -1.05}, "r²SCAN mean Bader charges, e": {"Hf": 2.07, "C": -2.07}, "r²SCAN chemical potentials, in eV from the pure elements'": {"Hf-rich (where C vacancies cost nothing)": {"Hf": -0.84, "C": -1.44}, "C-rich": {"Hf": -2.28, "C": 0.0}}}, "values": {"migration barrier, eV": {"r²SCAN": 1.18, "PBEsol": 1.19, "RPBE": 1.07, "optB86b-vdW": 1.18}, "solution energy, eV": {"r²SCAN": 8.69, "PBEsol": 8.98, "RPBE": 8.94, "optB86b-vdW": 8.78}, "highest saddle over the guest's own element, eV": {"r²SCAN": 9.87, "PBEsol": 10.17, "RPBE": 10.01, "optB86b-vdW": 9.96}, "directions": "That barrier is for travel in all three dimensions.", "agreement": "r²SCAN, PBEsol, RPBE and optB86b-vdW put the migration barrier from 1.07 to 1.19 eV, a spread of 10% of r²SCAN's value."}, "rates": {"about": "Each is log₁₀ of a rate in s⁻¹, as ν exp(−E/kT) with that functional's energy. ν is 6.7 THz, the frequency in a sine-shaped well of the limiting hop's r²SCAN height, length and mass. That leaves out the entropy and the number of equivalent hops, which can add two or more decades, and an error of 0.1 eV is 0.75 decades at 400 °C.", "one interstitial's passages over the highest saddle": {"100 °C": {"r²SCAN": -3.1, "PBEsol": -3.2, "RPBE": -1.6, "optB86b-vdW": -3.1}, "400 °C": {"r²SCAN": 4.0, "PBEsol": 3.9, "RPBE": 4.8, "optB86b-vdW": 4.0}, "800 °C": {"r²SCAN": 7.3, "PBEsol": 7.2, "RPBE": 7.8, "optB86b-vdW": 7.3}}}, "the lowest form, in r²SCAN": {"form": "The guest lies off the sites, 2.01 Å from the nearest.", "guest's nearest atoms' distances, Å": {"C": [2.13, 2.13, 2.13, 2.13], "Hf": [2.28, 2.28, 2.28, 2.28]}, "guest's Bader charge, e": 0.69, "guest's Bader volume, Å³": 5.0, "guest's moment, μB": 0.0, "relaxation volume, Å³": 16.6, "atoms around the guest (x y z from it, Å)": "C -1.23 1.23 1.23; C 1.23 1.23 -1.23; C 1.23 -1.23 1.23; C -1.23 -1.23 -1.23; Hf 1.32 1.31 1.32; Hf -1.32 1.31 -1.32; Hf -1.32 -1.32 1.31; Hf 1.31 -1.32 -1.32"}, "the highest saddle, in r²SCAN": {"on a hop in which": "the guest moves 2.33 Å", "guest's nearest atoms' distances, Å": {"C": [1.99, 1.99], "Hf": [2.13, 2.13]}, "guest's Bader charge, e": 0.7, "guest's Bader volume, Å³": 5.3, "guest's moment, μB": 0.0, "relaxation volume, Å³": 19.3, "atoms around the guest (x y z from it, Å)": "C -1.41 1.40 0.00; C 1.41 -1.41 0.00; Hf 1.51 1.50 0.00; Hf -1.50 -1.51 0.00; C 1.17 1.17 2.24; C 1.17 1.17 -2.24; C -1.17 -1.17 -2.24; C -1.17 -1.17 2.24; Hf -1.19 1.19 2.29; Hf -1.19 1.19 -2.29; Hf 1.19 -1.20 2.28; Hf 1.19 -1.20 -2.28"}, "path": {"about": "Energies here are r²SCAN's with the quicker settings, over form A, which is the lowest with the final ones. These hops can be repeated without end, and each round advances the guest by 1.64 Å along [0 1 -1] on average.", "forms": {"A": {"energy, eV": 0.0, "form": "The guest lies off the sites, 2.01 Å from the nearest."}}, "hops": [{"from": "A", "to": "A", "in which": "the guest moves 2.33 Å", "top, eV": 1.15}]}, "run_times": ["r²SCAN relaxation of the perfect supercell, in our DFT code (128 atoms): 133 s on 16 vCPUs (AMD EPYC).", "r²SCAN single points at the full cutoff, on the fine mesh with a search for lower electronic states, and on the coarse mesh, in our DFT code (128 atoms): 695 s on 32 vCPUs (AMD EPYC).", "single points in PBEsol, RPBE, optB86b-vdW, in our DFT code (128 atoms): 339 s on 8 vCPUs (AMD EPYC).", "relaxations of a reference crystal or molecule in each functional, in our DFT code, 8 runs (2 to 8 atoms): 4 to 20 s each on 8 vCPUs (AMD EPYC).", "a search for forms and paths with the learned potential PET-OMat-S 1.0, which only proposes structures (129 atoms): 1,041 s on 8 vCPUs (AMD EPYC).", "a stretch of the search for the lowest path, which is many r²SCAN relaxations and elastic bands, in our DFT code (129 atoms): 79 s on one H100.", "r²SCAN single points at the full cutoff, on the fine mesh with a search for lower electronic states, and on the coarse mesh, in our DFT code, 2 runs (129 atoms): 47 to 49 s each on one H100.", "single points in PBEsol, RPBE, optB86b-vdW, in our DFT code (129 atoms): 17 s on one H100."]}